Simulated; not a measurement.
{"formula": "Gd(HSO4)3", "space_group": "P6_3", "property": "magnetic ground state among collinear orders", "method": {"name": "r²SCAN", "program": "dft", "known_error": "On compounds whose moments are Gd's in our tests, it told rightly whether a magnet has a net moment or is an antiferromagnet in 74 of 88, and gave a net moment to 14 of the 68 antiferromagnets. Its competing phases and elements may have used any of our builds. Put on one zero, their energies agreed within 0.13 meV per atom in nine of ten, but about one magnetic run in fifty ended in another state."}, "notes": ["The moments are spins alone, and a site's is that within a sphere whose radius is about 0.4 of its atom's shortest bond.", "This is the lowest state found from five collinear starts.", "The gap in r²SCAN is typically 20 to 30% too narrow, by our tests."], "caution": "Some of these results are doubtful; see the notes after them.", "values": {"magnetic_order": "ferromagnetic", "kind_of_order_is_decided_in_this_method": false, "net_moment_μB_per_formula_unit": 7.0, "magnetisation_T": 0.38, "site_moments_μB": {"Gd": 6.9}}, "structure": {"cell": {"a": 9.295, "c": 5.764}, "sites": [["Gd", "2b", "1/3", "2/3", 0.0051], ["H", "6c", 0.0791, 0.2386, 0.1235], ["S", "6c", 0.0968, 0.6972, 0.5094], ["O", "6c", 0.0139, 0.8093, 0.5141], ["O", "6c", 0.0327, 0.4752, 0.0082], ["O", "6c", 0.1935, 0.7526, 0.2945], ["O", "6c", 0.2038, 0.743, 0.7122]], "relaxed_in": "r²SCAN", "starting_structure": "a guess, made by putting other elements into another crystal's structure, and relaxing or resizing it with learned potentials"}, "ground_state": {"method": "r²SCAN", "program": "dft", "energy_above_hull_meV_per_atom": 0}, "notes_on_the_results": {"notes": ["The lowest orders that were compared lie within 1 meV per magnetic atom of each other, so in this method the crystal would order only below about 10 K, if at all, unless other pairs of spins couple more strongly.", "The magnetic order is undecided, since the lowest states are too close to rank with confidence. One of them has opposed spins and no net moment, and the values are for another."]}}